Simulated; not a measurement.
{"material": "P6₃/mmc BaNiO₃(10-10) on P3₁21 Te(10-10)", "family": "junctions of semiconductors and insulators", "design": {"substrate": "Te", "film": "BaNiO3", "fit": 1}, "method": "One abrupt interface between two stoichiometric slabs in vacuum, at 0 K, with the film strained to the substrate. Indices are on the axes of each space group's standard setting. Each crystal was relaxed beforehand in r²SCAN+rVV10 in VASP. The learned potential PET-MAD ranked its faces and endings, and with D3 chose the arrangement, and but for magnetic metals and some other magnets set the film's thinning and inner displacements and each slab's far face, which DFT holds as they are. r²SCAN+rVV10 in our DFT code (PAW, 480 eV, dipole correction) relaxed up to 6 Å on each side of the interface, and the same atoms of each slab alone, for up to three pairs of endings. The values are those of the pair with the highest work of separation less the cost of its two cuts, which is the potential's less what the bare slabs gain in DFT. Band edges are those of the unstrained bulk crystals in HSE06, plus any spin–orbit shift from r²SCAN in VASP, lined up by the atoms' potentials in each slab's middle, and followed to the interface along any field there.", "check_against_measurements": {"summary": "The valence offsets were compared with published measurements on 103 pairs, whatever face was measured, and the conduction offsets on 40, many of them derived from measured gaps. They were 0.91 and 0.93 eV off (root mean square). Half of the valence offsets were within 0.38 eV, but 19 missed by over 1 eV, and the worst by 3.9 eV. Sorted afterwards, those with a face that is said to be made neutral by a partly filled plane, or with a warning of a field, did no better than predicting no change, and those with a gap of over 6 eV were about 1.2 eV off. The work and the dipole are unchecked. About a fifth of the library was added after this comparison: most of its magnets, ordered alloys and semimetals, every crystal of over 24 atoms, and those with Pr, Nd or a noble gas.", "properties": {"valence offset": {"bar": "missed, with a mean error in a change of 0.92 eV, against a bar of 0.35 and 1.76 for predicting no change", "least_change_taken_as_resolved": "0.95 eV"}, "conduction offset": {"bar": "missed, with a mean error in a change of 0.70 eV, against a bar of 0.35 and 1.42 for predicting no change", "least_change_taken_as_resolved": "0.95 eV"}}}, "warnings": ["Nothing tests how far the two crystals would react in time, or whether this interface could be grown. Other faces, endings or oxygen contents can give very different values."], "substrate": {"formula": "Te", "space_group": "P3_121", "lattice_lengths_A": [4.467, 4.467, 5.95], "face": "(10-10)", "cells_in_the_ending": 1, "outer_planes_before_relaxing": "Te, Te at 1.0 Å, Te at 2.1 Å", "hse06_gap_eV": 0.41, "r2scan_rvv10_gap_without_spin_orbit_coupling_eV": 0.34, "spin_orbit_coupling_included": true, "bare_ionisation_energy_eV": 4.7, "bare_electron_affinity_eV": 4.29}, "film": {"formula": "BaNiO3", "space_group": "P6_3/mmc", "lattice_lengths_A": [5.616, 5.616, 4.764], "face": "(10-10)", "cells_in_the_ending": 1, "outer_planes_before_relaxing": "BaO, O₂ at 0.9 Å, Ni₂ at 1.6 Å, O₂ at 2.3 Å", "on_the_relaxed_bare_face": "each element's outermost atom lies at a depth of 0.0 Å for O, 0.0 Å for Ba and 1.4 Å for Ni", "note": "The lattice lengths are the unstrained crystal's, and the bare levels the strained film's.", "hse06_gap_eV": 3.2, "r2scan_rvv10_gap_without_spin_orbit_coupling_eV": 1.62, "spin_orbit_coupling_included": true, "bare_ionisation_energy_eV": 5.33, "bare_electron_affinity_eV": 2.14}, "fit": "4 cells of BaNiO₃(10-10) on 4 of Te(10-10), with [1-213] along [1-21-3], in 106.3 Å² and 272 atoms; the film is strained by +3.0% and −3.5% in the plane and −0.1% along its normal", "values": {"valence_offset_eV": -1.61, "conduction_offset_eV": 1.18, "work_of_separation_J_per_m2": 0.37, "shortest_distance_across_A": 2.48, "interface_dipole_eV": -0.97, "alignment": "straddling (type I), with the lower conduction edge in Te and the higher valence edge in Te"}, "standard_errors": {}, "definitions": {"valence_offset_eV": "The film's valence edge less the substrate's.", "conduction_offset_eV": "The film's conduction edge less the substrate's.", "work_of_separation_J_per_m2": "The energy to part the interface into two relaxed slabs, with the film still strained.", "shortest_distance_across_A": "The shortest distance between an atom of the substrate and one of the film.", "interface_dipole_eV": "How far joining raises the film's levels against the substrate's, from where a common vacuum level puts them."}, "search": ["the learned potential PET-MAD, with D3's dispersion, relaxed 32 placings, and has a work of separation of 0.36 J/m² for this one", "Te ends, before relaxing and in one cell of its face, in Te, Te at 1.0 Å, Te at 2.1 Å", "BaNiO₃ ends, before relaxing and in one cell of its face, in BaO, O₂ at 0.9 Å, Ni₂ at 1.6 Å, O₂ at 2.3 Å"], "other_endings": [], "bonding": "shortest distance across 2.48 Å (O–Te, the film's atom first); contacts within 1.17 times their covalent radii and 0.7 Å of both atoms' shortest: Ba–Te 4.7 per nm² at 3.50–3.86 Å", "structure": {"cell_A": [[4.467, 5.95, 0.0], [-13.4, 5.95, 0.0], [0.0, 0.0, 60.48]], "symbols": "Te Te Te Te Te Te Te Te Te Te Te Te Te Te Te Te Te Te Te Te Te Te Te Te Te Te Te Te Te Te Te Te Te Te Te Te Te Te Te Te Te Te Te Te Te Te Te Te Te Te Te Te Te Te Te Te Te Te Te Te Te Te Te Te Te Te Te Te Te Te Te Te Ba O O O Ni Ni O O O Ba Ba O O O Ni Ni O O O Ba Ba O O O Ni Ni O O O Ba Ba O O O Ni Ni O O O Ba Ba O O O Ni Ni O O O Ba Ba O O O Ni Ni O O O Ba Ba O O O Ni Ni O O O Ba Ba O O O Ni Ni O O O Ba Ba O O O Ni Ni O O O Ba Ba O O O Ni Ni O O O Ba Ba O O O Ni Ni O O O Ba Ba O O O Ni Ni O O O Ba Ba O O O Ni Ni O O O Ba Ba O O O Ni Ni O O O Ba Ba O O O Ni Ni O O O Ba Ba O O O Ni Ni O O O Ba Ba O O O Ni Ni O O O Ba Ba O O O Ni Ni O O O Ba Ba O O O Ni Ni O O O Ba Ba O O O Ni Ni O O O Ba", "substrate_atoms": 72, "positions_from_the_learned_potential_A": [[-6.18, 5.84, 6.95], [-7.86, 7.85, 7.86], [-6.12, 9.83, 8.97], [-8.36, 5.94, 10.87], [-5.65, 7.93, 11.88], [-8.34, 9.92, 12.91], [-6.11, 5.95, 14.72], [-7.88, 7.93, 15.75], [-6.11, 9.92, 16.78], [-8.34, 5.95, 18.59], [-5.65, 7.93, 19.62], [-8.34, 9.92, 20.65], [-6.11, 5.95, 22.46], [-7.88, 7.93, 23.49], [-6.11, 9.92, 24.5], [-8.39, 6.04, 26.45], [-5.6, 8.06, 27.57], [-8.94, 10.08, 28.63], [-1.72, 5.84, 6.95], [-3.4, 7.85, 7.86], [-6.12, 3.88, 8.97], [-3.89, 5.94, 10.87], [-1.18, 7.93, 11.88], [-8.34, 3.97, 12.91], [-1.64, 5.95, 14.72], [-3.42, 7.93, 15.75], [-6.11, 3.97, 16.78], [-3.87, 5.95, 18.59], [-1.18, 7.93, 19.62], [-8.34, 3.97, 20.65], [-1.64, 5.95, 22.46], [-3.42, 7.93, 23.49], [-6.13, 3.98, 24.5], [-3.89, 6.08, 26.43], [-1.07, 8.02, 27.53], [-8.52, 4.24, 28.62], [-10.65, 5.84, 6.95], [1.07, 1.9, 7.86], [2.82, 3.88, 8.97], [-12.83, 5.94, 10.87], [-10.12, 7.93, 11.88], [0.59, 3.97, 12.91], [-10.57, 5.95, 14.72], [1.05, 1.98, 15.75], [2.83, 3.97, 16.78], [-12.81, 5.95, 18.59], [-10.12, 7.93, 19.62], [0.59, 3.97, 20.65], [-10.57, 5.95, 22.46], [1.05, 1.98, 23.49], [2.81, 3.97, 24.51], [-12.88, 5.88, 26.48], [-10.28, 7.93, 27.41], [0.53, 3.97, 28.21], [2.75, 5.84, 6.95], [-3.4, 1.9, 7.86], [-1.65, 3.88, 8.97], [0.57, 5.94, 10.87], [-1.18, 1.98, 11.88], [-3.87, 3.97, 12.91], [2.83, 5.95, 14.72], [-3.42, 1.98, 15.75], [-1.64, 3.97, 16.78], [0.59, 5.95, 18.59], [-1.18, 1.98, 19.62], [-3.87, 3.97, 20.65], [2.83, 5.95, 22.46], [-3.42, 1.98, 23.49], [-1.67, 3.99, 24.52], [0.56, 6.06, 26.26], [-1.24, 1.97, 27.41], [-3.69, 4.01, 28.33], [0.55, 3.75, 53.49], [3.34, 4.49, 53.53], [-10.76, 7.89, 52.79], [-0.42, 1.09, 52.79], [-9.78, 9.32, 52.1], [-9.22, 7.1, 52.1], [-1.0, 3.32, 51.37], [2.1, 4.18, 51.37], [-9.5, 8.21, 50.61], [1.11, 1.52, 50.39], [3.34, 4.49, 48.81], [0.55, 3.75, 48.65], [-0.12, 1.2, 47.92], [-11.07, 7.78, 47.91], [0.83, 2.63, 47.19], [-12.01, 6.35, 47.19], [1.77, 4.06, 46.46], [-0.68, 3.43, 46.46], [1.1, 1.52, 45.73], [-1.69, 0.78, 45.57], [0.55, 3.75, 43.95], [3.34, 4.49, 43.79], [-10.73, 7.9, 43.06], [-0.46, 1.09, 43.06], [-9.78, 9.33, 42.33], [-9.22, 7.1, 42.33], [-1.02, 3.32, 41.6], [2.11, 4.18, 41.6], [-9.5, 8.21, 40.87], [1.11, 1.52, 40.72], [3.34, 4.49, 39.09], [0.55, 3.75, 38.93], [-0.12, 1.2, 38.2], [-11.07, 7.78, 38.2], [0.83, 2.63, 37.47], [-12.01, 6.35, 37.47], [1.77, 4.06, 36.75], [-0.68, 3.43, 36.75], [1.1, 1.52, 36.02], [-1.68, 0.77, 35.81], [0.54, 3.75, 34.23], [3.34, 4.48, 34.03], [-10.75, 7.88, 33.26], [-0.44, 1.08, 33.26], [-1.96, 1.89, 32.54], [3.06, 5.59, 32.53], [-0.99, 3.31, 31.85], [2.09, 4.17, 31.84], [-1.69, 0.77, 31.11], [1.11, 1.5, 31.07], [-6.15, 6.73, 53.49], [-3.36, 7.47, 53.53], [-4.06, 4.92, 52.79], [-7.12, 4.07, 52.79], [-3.08, 6.35, 52.1], [-2.52, 4.13, 52.1], [-7.7, 6.29, 51.37], [-4.6, 7.15, 51.37], [-2.8, 5.24, 50.61], [-5.59, 4.49, 50.39], [-3.36, 7.47, 48.81], [-6.15, 6.73, 48.65], [-6.82, 4.18, 47.92], [-4.37, 4.81, 47.91], [-5.87, 5.61, 47.19], [-5.31, 3.38, 47.19], [-4.93, 7.04, 46.46], [-7.38, 6.41, 46.46], [-5.6, 4.49, 45.73], [-8.39, 3.75, 45.57], [-6.15, 6.72, 43.95], [-3.36, 7.47, 43.79], [-4.03, 4.92, 43.06], [-7.16, 4.06, 43.06], [-3.08, 6.35, 42.33], [-2.52, 4.12, 42.33], [-7.72, 6.29, 41.6], [-4.59, 7.15, 41.6], [-2.8, 5.24, 40.87], [-5.59, 4.5, 40.72], [-3.36, 7.47, 39.09], [-6.15, 6.73, 38.93], [-6.82, 4.18, 38.2], [-4.37, 4.81, 38.2], [-5.87, 5.61, 37.47], [-5.31, 3.38, 37.47], [-4.93, 7.04, 36.75], [-7.38, 6.41, 36.75], [-5.6, 4.49, 36.02], [-8.39, 3.74, 35.83], [-6.16, 6.73, 34.28], [-3.36, 7.46, 34.08], [-4.04, 4.91, 33.32], [-7.15, 4.06, 33.32], [-8.67, 4.86, 32.56], [-3.64, 8.57, 32.6], [-7.69, 6.28, 31.84], [-4.62, 7.14, 31.91], [-3.91, 9.66, 31.14], [-5.61, 4.57, 31.18], [-5.03, 2.26, 53.49], [-2.24, 3.01, 53.53], [1.52, 6.41, 52.79], [-1.54, 5.55, 52.79], [-1.96, 1.88, 52.1], [3.06, 5.61, 52.1], [-2.12, 7.78, 51.37], [-3.48, 2.69, 51.37], [-1.68, 0.77, 50.61], [-0.01, 5.98, 50.39], [-2.24, 3.01, 48.81], [-5.03, 2.26, 48.65], [-1.23, 5.67, 47.92], [1.22, 6.3, 47.91], [-0.29, 7.1, 47.19], [0.27, 4.86, 47.19], [-3.81, 2.58, 46.46], [-1.79, 7.9, 46.46], [-0.01, 5.98, 45.73], [-2.8, 5.24, 45.57], [-5.03, 2.26, 43.95], [-2.24, 3.01, 43.79], [1.56, 6.41, 43.06], [-1.58, 5.55, 43.06], [-1.96, 1.89, 42.33], [3.06, 5.61, 42.33], [-2.14, 7.78, 41.6], [-3.47, 2.69, 41.6], [-1.69, 0.77, 40.87], [-0.01, 5.98, 40.72], [-2.24, 3.01, 39.09], [-5.03, 2.26, 38.93], [-1.23, 5.67, 38.2], [1.22, 6.3, 38.2], [-0.29, 7.1, 37.47], [0.27, 4.86, 37.47], [-3.81, 2.58, 36.75], [-1.79, 7.9, 36.75], [-0.01, 5.98, 36.02], [-2.8, 5.23, 35.83], [-5.02, 2.26, 34.27], [-2.24, 2.99, 34.04], [1.54, 6.4, 33.27], [-1.55, 5.54, 33.3], [-3.08, 6.35, 32.59], [-2.52, 4.11, 32.56], [-2.1, 7.78, 31.91], [-3.5, 2.69, 31.85], [-2.79, 5.25, 31.15], [-0.05, 6.07, 31.11], [-11.73, 5.24, 53.49], [-8.94, 5.98, 53.53], [-5.18, 9.38, 52.79], [-8.24, 8.53, 52.79], [-8.66, 4.86, 52.1], [-3.64, 8.59, 52.1], [-8.81, 10.75, 51.37], [-10.18, 5.67, 51.37], [-8.38, 3.75, 50.61], [-6.71, 8.96, 50.39], [-8.94, 5.98, 48.81], [-11.73, 5.24, 48.65], [-7.93, 8.64, 47.92], [-5.48, 9.27, 47.91], [-6.99, 10.07, 47.19], [-6.43, 7.84, 47.19], [-10.51, 5.55, 46.46], [-8.49, 10.87, 46.46], [-6.71, 8.95, 45.73], [-9.5, 8.21, 45.57], [-11.73, 5.24, 43.95], [-8.94, 5.98, 43.79], [-5.14, 9.39, 43.06], [-8.28, 8.53, 43.06], [-8.66, 4.87, 42.33], [-3.64, 8.58, 42.33], [-8.84, 10.76, 41.6], [-10.17, 5.67, 41.6], [-8.39, 3.75, 40.87], [-6.71, 8.96, 40.72], [-8.94, 5.98, 39.09], [-11.73, 5.24, 38.93], [-7.93, 8.64, 38.2], [-5.48, 9.27, 38.2], [-6.99, 10.07, 37.47], [-6.43, 7.84, 37.47], [-10.51, 5.55, 36.75], [-8.49, 10.87, 36.75], [-6.71, 8.95, 36.02], [-9.51, 8.23, 35.81], [-11.74, 5.25, 34.24], [-8.95, 5.98, 34.03], [-5.17, 9.39, 33.32], [-8.26, 8.5, 33.28], [-9.78, 9.32, 32.53], [-9.22, 7.08, 32.53], [-8.8, 10.75, 31.85], [-10.2, 5.65, 31.85], [-9.5, 8.21, 31.1], [-6.67, 8.9, 31.14]], "relaxed_positions_A": [[-6.18, 5.84, 6.95], [-7.86, 7.85, 7.86], [-6.12, 9.83, 8.97], [-8.36, 5.94, 10.87], [-5.65, 7.93, 11.88], [-8.34, 9.92, 12.91], [-6.11, 5.95, 14.72], [-7.88, 7.93, 15.75], [-6.11, 9.92, 16.78], [-8.34, 5.95, 18.59], [-5.65, 7.93, 19.62], [-8.34, 9.92, 20.65], [-6.11, 5.95, 22.46], [-7.88, 7.93, 23.49], [-6.1, 9.93, 24.49], [-8.36, 5.98, 26.47], [-5.58, 8.0, 27.53], [-9.01, 10.07, 28.62], [-1.72, 5.84, 6.95], [-3.4, 7.85, 7.86], [-6.12, 3.88, 8.97], [-3.89, 5.94, 10.87], [-1.18, 7.93, 11.88], [-8.34, 3.97, 12.91], [-1.64, 5.95, 14.72], [-3.42, 7.93, 15.75], [-6.11, 3.97, 16.78], [-3.87, 5.95, 18.59], [-1.18, 7.93, 19.62], [-8.34, 3.97, 20.65], [-1.64, 5.95, 22.46], [-3.42, 7.93, 23.49], [-6.12, 4.0, 24.49], [-3.83, 6.05, 26.41], [-1.09, 8.0, 27.48], [-8.54, 4.18, 28.66], [-10.65, 5.84, 6.95], [1.07, 1.9, 7.86], [2.82, 3.88, 8.97], [-12.83, 5.94, 10.87], [-10.12, 7.93, 11.88], [0.59, 3.97, 12.91], [-10.57, 5.95, 14.72], [1.05, 1.98, 15.75], [2.83, 3.97, 16.78], [-12.81, 5.95, 18.59], [-10.12, 7.93, 19.62], [0.59, 3.97, 20.65], [-10.57, 5.95, 22.46], [1.05, 1.98, 23.49], [2.81, 3.98, 24.51], [-12.87, 5.84, 26.49], [-10.27, 7.86, 27.37], [0.49, 3.95, 28.16], [2.75, 5.84, 6.95], [-3.4, 1.9, 7.86], [-1.65, 3.88, 8.97], [0.57, 5.94, 10.87], [-1.18, 1.98, 11.88], [-3.87, 3.97, 12.91], [2.83, 5.95, 14.72], [-3.42, 1.98, 15.75], [-1.64, 3.97, 16.78], [0.59, 5.95, 18.59], [-1.18, 1.98, 19.62], [-3.87, 3.97, 20.65], [2.83, 5.95, 22.46], [-3.42, 1.98, 23.49], [-1.65, 3.99, 24.5], [0.6, 6.01, 26.25], [-1.3, 1.93, 27.3], [-3.67, 3.99, 28.31], [0.55, 3.75, 53.42], [3.34, 4.5, 53.46], [-10.77, 7.9, 52.72], [-0.43, 1.09, 52.72], [-9.78, 9.33, 52.03], [-9.23, 7.1, 52.03], [-1.0, 3.32, 51.3], [2.09, 4.18, 51.3], [-9.51, 8.21, 50.54], [1.1, 1.52, 50.32], [3.33, 4.5, 48.73], [0.54, 3.76, 48.58], [-0.12, 1.21, 47.84], [-11.07, 7.79, 47.84], [0.82, 2.64, 47.12], [-12.02, 6.36, 47.12], [1.77, 4.07, 46.39], [-0.68, 3.44, 46.39], [1.1, 1.52, 45.66], [-1.69, 0.78, 45.5], [0.54, 3.75, 43.88], [3.34, 4.5, 43.72], [-10.73, 7.9, 42.99], [-0.47, 1.09, 42.98], [-9.79, 9.33, 42.26], [-9.23, 7.1, 42.26], [-1.03, 3.32, 41.53], [2.11, 4.18, 41.53], [-9.51, 8.22, 40.8], [1.1, 1.52, 40.64], [3.33, 4.5, 39.02], [0.54, 3.76, 38.86], [-0.12, 1.21, 38.13], [-11.07, 7.79, 38.13], [0.82, 2.64, 37.4], [-12.02, 6.36, 37.4], [1.77, 4.07, 36.68], [-0.68, 3.44, 36.67], [1.1, 1.52, 35.94], [-1.69, 0.78, 35.74], [0.54, 3.76, 34.16], [3.33, 4.49, 33.98], [-10.75, 7.9, 33.21], [-0.45, 1.08, 33.22], [-1.96, 1.89, 32.49], [3.06, 5.6, 32.49], [-1.0, 3.32, 31.8], [2.09, 4.18, 31.8], [-1.69, 0.77, 31.07], [1.1, 1.5, 31.05], [-6.15, 6.73, 53.42], [-3.36, 7.47, 53.46], [-4.07, 4.92, 52.72], [-7.13, 4.07, 52.72], [-3.08, 6.35, 52.03], [-2.53, 4.13, 52.03], [-7.7, 6.3, 51.3], [-4.61, 7.16, 51.3], [-2.81, 5.24, 50.54], [-5.6, 4.5, 50.32], [-3.37, 7.47, 48.73], [-6.16, 6.73, 48.58], [-6.82, 4.18, 47.84], [-4.37, 4.81, 47.84], [-5.88, 5.61, 47.12], [-5.32, 3.38, 47.12], [-4.93, 7.04, 46.39], [-7.38, 6.41, 46.39], [-5.6, 4.5, 45.66], [-8.39, 3.76, 45.5], [-6.16, 6.73, 43.88], [-3.36, 7.47, 43.72], [-4.03, 4.93, 42.99], [-7.17, 4.07, 42.98], [-3.09, 6.36, 42.26], [-2.53, 4.13, 42.26], [-7.73, 6.3, 41.53], [-4.59, 7.16, 41.53], [-2.81, 5.24, 40.8], [-5.6, 4.5, 40.64], [-3.37, 7.47, 39.02], [-6.16, 6.73, 38.86], [-6.82, 4.18, 38.13], [-4.37, 4.81, 38.13], [-5.88, 5.61, 37.4], [-5.32, 3.38, 37.4], [-4.93, 7.04, 36.68], [-7.38, 6.41, 36.67], [-5.6, 4.5, 35.94], [-8.39, 3.75, 35.77], [-6.16, 6.73, 34.22], [-3.37, 7.47, 34.03], [-4.03, 4.92, 33.27], [-7.18, 4.06, 33.27], [-8.69, 4.87, 32.52], [-3.64, 8.57, 32.55], [-7.71, 6.28, 31.8], [-4.62, 7.15, 31.85], [-3.93, 9.67, 31.1], [-5.6, 4.56, 31.17], [-5.04, 2.27, 53.42], [-2.25, 3.01, 53.46], [1.52, 6.41, 52.72], [-1.54, 5.56, 52.72], [-1.97, 1.89, 52.03], [3.06, 5.62, 52.03], [-2.12, 7.78, 51.3], [-3.49, 2.7, 51.3], [-1.69, 0.78, 50.54], [-0.02, 5.99, 50.32], [-2.25, 3.01, 48.73], [-5.04, 2.27, 48.58], [-1.24, 5.67, 47.84], [1.21, 6.3, 47.84], [-0.29, 7.1, 47.12], [0.26, 4.87, 47.12], [-3.82, 2.58, 46.39], [-1.8, 7.9, 46.39], [-0.02, 5.98, 45.66], [-2.81, 5.24, 45.5], [-5.04, 2.27, 43.88], [-2.25, 3.01, 43.72], [1.55, 6.42, 42.99], [-1.58, 5.56, 42.98], [-1.97, 1.89, 42.26], [3.05, 5.61, 42.26], [-2.14, 7.79, 41.53], [-3.48, 2.7, 41.53], [-1.69, 0.78, 40.8], [-0.02, 5.99, 40.64], [-2.25, 3.01, 39.02], [-5.04, 2.27, 38.86], [-1.24, 5.67, 38.13], [1.21, 6.3, 38.13], [-0.29, 7.1, 37.4], [0.26, 4.87, 37.4], [-3.82, 2.58, 36.68], [-1.8, 7.9, 36.67], [-0.02, 5.98, 35.94], [-2.8, 5.23, 35.76], [-5.03, 2.26, 34.2], [-2.24, 3.0, 33.99], [1.54, 6.41, 33.22], [-1.56, 5.54, 33.25], [-3.08, 6.36, 32.54], [-2.51, 4.12, 32.51], [-2.12, 7.79, 31.85], [-3.49, 2.7, 31.8], [-2.8, 5.25, 31.11], [-0.04, 6.07, 31.07], [-11.74, 5.24, 53.42], [-8.95, 5.98, 53.46], [-5.18, 9.39, 52.72], [-8.24, 8.53, 52.72], [-8.67, 4.86, 52.03], [-3.64, 8.59, 52.03], [-8.82, 10.76, 51.3], [-10.19, 5.67, 51.3], [-8.39, 3.75, 50.54], [-6.72, 8.96, 50.32], [-8.95, 5.99, 48.73], [-11.74, 5.24, 48.58], [-7.94, 8.65, 47.84], [-5.49, 9.27, 47.84], [-6.99, 10.08, 47.12], [-6.44, 7.84, 47.12], [-10.52, 5.55, 46.39], [-8.5, 10.88, 46.39], [-6.72, 8.96, 45.66], [-9.51, 8.22, 45.5], [-11.74, 5.24, 43.88], [-8.95, 5.99, 43.72], [-5.15, 9.39, 42.99], [-8.28, 8.53, 42.98], [-8.67, 4.87, 42.26], [-3.65, 8.59, 42.26], [-8.84, 10.76, 41.53], [-10.17, 5.67, 41.53], [-8.39, 3.75, 40.8], [-6.72, 8.96, 40.64], [-8.95, 5.99, 39.02], [-11.74, 5.24, 38.86], [-7.94, 8.65, 38.13], [-5.49, 9.27, 38.13], [-6.99, 10.08, 37.4], [-6.44, 7.84, 37.4], [-10.52, 5.55, 36.68], [-8.5, 10.88, 36.67], [-6.72, 8.96, 35.94], [-9.52, 8.23, 35.75], [-11.75, 5.24, 34.18], [-8.96, 5.98, 33.97], [-5.17, 9.39, 33.26], [-8.28, 8.51, 33.23], [-9.79, 9.33, 32.49], [-9.24, 7.09, 32.49], [-8.81, 10.75, 31.8], [-10.21, 5.66, 31.81], [-9.51, 8.22, 31.06], [-6.71, 8.87, 31.12]], "largest_force_eV_per_A": 0.059}, "run_times": ["structure search with the learned potential PET-MAD and D3 (272 atoms): 511 s on 16 vCPUs (AMD EPYC).", "r²SCAN+rVV10 potentials and edges of a bulk crystal in our DFT code, 2 runs (3 to 10 atoms): 4 to 5 s each on 16 vCPUs (AMD EPYC).", "HSE06 band edges of a bulk crystal in our DFT code, 2 runs (3 to 10 atoms): 7 to 9 s each on 16 vCPUs (AMD EPYC).", "r²SCAN+rVV10 relaxation of a slab in our DFT code, 3 runs (72 to 272 atoms): 71 to 1,928 s each on 16 vCPUs (AMD EPYC, Intel Xeon).", "r²SCAN+rVV10 single point of a slab in our DFT code (272 atoms): 592 s on 60 vCPUs (Intel Xeon).", "r²SCAN+rVV10 single point of a slab in our DFT code, 2 runs (72 to 200 atoms): 112 to 177 s each on 16 vCPUs (Intel Xeon)."]}